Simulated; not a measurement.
{"series": "Clusters of 2 Mn atoms", "what_changes": "the substrate", "about": "These values are gathered from the members' own records, and the series may have further members that aren't given here. A pair of members is compared in the methods that have both. The methods disagree on it if two put it in opposite orders, each by more than any stated margin, and it's otherwise too close to tell if one is within that margin. Signs are counted likewise. A percentage is null where the mean size is within the margin. Agreement between methods doesn't show that they're right.", "quantities": [{"quantity": "binding per atom, against lone adatoms, in eV", "methods_and_checks": ["Slab DFT in our DFT code, on the lowest flat and heaped clusters that a search with learned potentials and DFT found. Each semilocal method relaxed those, and any hybrid's or VASP's values are single points. A positive binding is a gain. One that breaks or much stretches a bond of the slab counts as reacted, and is used only where no other was found, or where most clusters react. A cluster is heaped if an atom sits on top of others, or stands over 1.2 Å above one and clearly further from the slab, so an upright one counts. Any other is called flat, and can be tilted, puckered or even three-dimensional. Either may be a saddle. This method missed our own marks against measurements. In r²SCAN+rVV10, dimers' binding on metals had a median error of 47% (0.09 eV; always guessing the measured median gives 34%), too strong in 6 of 14, with the right sign in 10 of 11 changes over 0.1 eV. Lone atoms' binding, nearly all on metals, had a median error of 26% (0.53 eV; always guessing the measured median gives 15%), too strong in 21 of 26, with the right sign in 48 of 62 changes over 0.1 eV. Whether the flat cluster of six is the lower gave the observed wetting in 50 of 59 pairs, and wrongly said 'wets' in 9 and 'does not wet' in 0, while guessing that metals alone are wetted gets 50. No nitride, silica or passivated face was among these. The search can miss a form's lowest cluster, and the slab, its mesh or a sheet's cell can be too small. A search of twice the effort from another seed, on 25 random pairs whose surface mostly stays intact, ended over 0.1 eV lower for 8 of 129 structures and as much higher for 1 (by at most 1.2 eV, or 11% of that one's binding against free atoms). It found 6 forms that the first hadn't, and missed 3. With a denser mesh (and a metal one layer thicker) or a wider sheet, the binding per atom of 12 clusters of four against free atoms moved by at most 0.09 eV (2%). Heaped less flat moved by at most 0.11 eV (10% of its mean size), but for one case whose new search missed the lowest heap, by 2.0 eV."], "members": [{"member": "4H-SiC(0001), with one H on each top Si atom", "note": "In rev-vdW-DF2 its lone adatom is another, from a wider search. In PBEsol a structure is from another search. The surface reacts, and a lower structure may well have been missed.", "r²SCAN+rVV10": 0.22, "PBEsol": 0.68, "rev-vdW-DF2": 0.72, "HSE06+D3(BJ)": -0.45}, {"member": "Ag(111)", "r²SCAN+rVV10": 0.13, "RPBE": 0.17, "PBEsol": 0.12}, {"member": "Al(111)", "note": "A reacted structure lies 0.9 eV lower in r²SCAN+rVV10. Its own record lists doubts.", "r²SCAN+rVV10": 0.22, "RPBE": 0.26, "PBEsol": 0.37}, {"member": "Cu(100)", "r²SCAN+rVV10": 0.15, "PBEsol": 0.21}, {"member": "Cu(111)", "r²SCAN+rVV10": 0.01, "RPBE": 0.02, "PBEsol": 0.06}, {"member": "Ir(111)", "r²SCAN+rVV10": -0.03, "RPBE": -0.01, "PBEsol": 0.01}, {"member": "Mo(110)", "r²SCAN+rVV10": 0.09, "RPBE": 0.11}, {"member": "Mo(110), with half a layer of O in threefold hollows (2×1)", "note": "In RPBE its lone adatom is another, from a wider search. The surface reacts, and a lower structure may well have been missed.", "r²SCAN+rVV10": 0.25, "RPBE": 0.22, "PBEsol": 0.32}, {"member": "Pt(111)", "note": "Its own record lists doubts.", "r²SCAN+rVV10": -0.09, "RPBE": -0.07, "PBEsol": -0.05}, {"member": "Rh(111)", "note": "Its own record lists doubts.", "PBEsol": 0.07, "r²SCAN+rVV10": 0.0, "RPBE": 0.06}, {"member": "Ru(0001)", "r²SCAN+rVV10": 0.0, "RPBE": 0.03, "PBEsol": 0.05}, {"member": "Ru(0001), with a full layer of H in fcc hollows", "note": "A reacted structure lies 0.9 eV lower in r²SCAN+rVV10. Its own record lists doubts.", "r²SCAN+rVV10": 0.12, "RPBE": 0.15, "PBEsol": 0.2}, {"member": "Ru(0001), with a quarter layer of O in hcp hollows (2×2)", "note": "A reacted structure lies 0.6 eV lower in r²SCAN+rVV10. Its own record lists doubts.", "r²SCAN+rVV10": 0.17, "PBEsol": 0.22}, {"member": "Si(100)-(2×1), with one H on each dimer atom", "note": "In r²SCAN+rVV10 the lone adatom has sunk into the surface, while 2 of the 2 atoms of the cluster that the energies use lie over 1.5 Å higher. So its bindings against lone adatoms include the cost of bringing those up, and don't say how atoms bind when they meet on top of the surface. The cluster that the energies use lies wholly beneath the slab's top layer, so they say nothing of how the metal binds to this surface or wets it. The surface reacts, and a lower structure may well have been missed.", "r²SCAN+rVV10": 0.2, "PBEsol": 0.18, "rev-vdW-DF2": 0.27}, {"member": "Si(111), with one CH₃ on each top Si atom", "note": "Its flat form's atoms differ in height by 0.9 Å, so that form isn't a level layer. The cluster that the energies use lies wholly beneath the slab's top layer, so they say nothing of how the metal binds to this surface or wets it. A cluster on top may be only metastable, and bindings can't be compared between metals here. Its own record lists doubts.", "r²SCAN+rVV10": 0.17, "PBEsol": 0.18, "rev-vdW-DF2": 0.21, "HSE06+D3(BJ)": 0.14}, {"member": "Si(111), with one H on each top Si atom", "note": "In r²SCAN+rVV10 the lone adatom has sunk into the surface, while 2 of the 2 atoms of the cluster that the energies use lie over 1.5 Å higher. So its bindings against lone adatoms include the cost of bringing those up, and don't say how atoms bind when they meet on top of the surface. The surface reacts, and a lower structure may well have been missed.", "r²SCAN+rVV10": 0.07, "PBEsol": -0.24, "rev-vdW-DF2": -0.23, "HSE06+D3(BJ)": 0.76}, {"member": "Ta(110)", "r²SCAN+rVV10": 0.02, "RPBE": 0.03, "PBEsol": 0.1}, {"member": "Ti(0001)", "note": "In r²SCAN+rVV10 its lone adatom is another, from a wider search. Its own record lists doubts.", "PBEsol": 0.11, "r²SCAN+rVV10": 0.07, "RPBE": 0.1}, {"member": "TiN(111), with a full layer of F in the places of the next N", "note": "Its own record lists doubts.", "r²SCAN+rVV10": 0.65, "PBEsol": 0.63}, {"member": "TiN(111), with a full layer of NH in the places of the next N", "note": "A reacted structure lies 1.4 eV lower in r²SCAN+rVV10. Its own record lists doubts.", "r²SCAN+rVV10": 0.08, "RPBE": 0.07}, {"member": "TiN(111), with a full layer of O in the places of the next N", "r²SCAN+rVV10": -0.06, "RPBE": -0.18, "PBEsol": -0.26}, {"member": "W(110)", "r²SCAN+rVV10": 0.08, "RPBE": 0.1, "PBEsol": 0.17}, {"member": "W(110), with half a layer of O in threefold hollows (2×1)", "note": "The surface reacts, and a lower structure may well have been missed.", "r²SCAN+rVV10": 0.18, "RPBE": 0.09, "PBEsol": 0.12}, {"member": "a free monolayer of MoS₂, with one top S in 16 missing", "note": "The lone adatom sits in the cell's one vacancy, so a binding against lone adatoms or smaller clusters sets one cluster on one vacancy against parts that each have their own. It's far weaker than the binding of an atom that arrives over the perfect sheet, and a negative value doesn't mean that the atoms repel. Its flat form's atoms differ in height by 1.4 Å, so that form isn't a level layer. Its own record lists doubts.", "r²SCAN+rVV10": -0.84, "PBEsol": -0.91, "rev-vdW-DF2": -0.88, "HSE06+D3(BJ)": -0.95}, {"member": "bare AlN(10-10)", "note": "Its own record lists doubts.", "r²SCAN+rVV10": 0.27, "PBEsol": 0.44}, {"member": "bare C54-TiSi₂(001)", "note": "A reacted structure lies 1.5 eV lower in r²SCAN+rVV10. Its own record lists doubts.", "RPBE": 0.38, "PBEsol": 0.42}, {"member": "bare CoSi₂(111), ending in a Si–Co–Si trilayer", "r²SCAN+rVV10": -0.74, "RPBE": -0.66}, {"member": "bare GaAs(110)", "note": "Its heaped form reaches 2.4 Å deeper than the flat one, into the surface or a hollow of it, and so isn't a mound on top. Its own record lists doubts.", "r²SCAN+rVV10": 0.1, "PBEsol": 0.31, "rev-vdW-DF2": 0.27, "HSE06+D3(BJ)": -0.02}, {"member": "bare GaN(10-10)", "note": "Its own record lists doubts.", "r²SCAN+rVV10": 0.08, "PBEsol": 0.28, "HSE06+D3(BJ)": -0.01}, {"member": "bare Ge(100), with buckled dimers (p(2×2))", "note": "In r²SCAN+rVV10 the lone adatom has sunk into the surface, while 2 of the 2 atoms of the cluster that the energies use lie over 1.5 Å higher. So its bindings against lone adatoms include the cost of bringing those up, and don't say how atoms bind when they meet on top of the surface. The surface reacts, and a lower structure may well have been missed.", "PBEsol": -0.82, "rev-vdW-DF2": -0.52, "HSE06+D3(BJ)": -0.05}, {"member": "bare InP(110)", "note": "A reacted structure lies 0.5 eV lower in r²SCAN+rVV10. Its own record lists doubts.", "r²SCAN+rVV10": 0.1, "rev-vdW-DF2": 0.34, "HSE06+D3(BJ)": -0.05}, {"member": "bare MgO(100)", "r²SCAN+rVV10": 0.34, "HSE06+D3(BJ)": 0.15}, {"member": "bare NiAl(110)", "r²SCAN+rVV10": 0.02, "RPBE": 0.02}, {"member": "bare NiSi(010), in the setting Pnma, whose b is the shortest axis", "note": "The surface reacts, and a lower structure may well have been missed.", "r²SCAN+rVV10": -0.03, "RPBE": -0.02}, {"member": "bare RuAl(110)", "note": "Its own record lists doubts.", "PBEsol": 0.06, "r²SCAN+rVV10": 0.12, "RPBE": 0.07}, {"member": "bare RuO₂(110)", "note": "Its own record lists doubts.", "PBEsol": 0.11, "RPBE": -0.17}, {"member": "bare Si(100), with buckled dimers (p(2×2))", "note": "In r²SCAN+rVV10 the lone adatom has sunk into the surface, while 2 of the 2 atoms of the cluster that the energies use lie over 1.5 Å higher. So its bindings against lone adatoms include the cost of bringing those up, and don't say how atoms bind when they meet on top of the surface. Its heaped form reaches 2.7 Å deeper than the flat one, into the surface or a hollow of it, and so isn't a mound on top. In HSE06+D3(BJ) a structure is from another search. Its own record lists doubts.", "r²SCAN+rVV10": -0.24, "PBEsol": -1.66, "rev-vdW-DF2": -1.0}, {"member": "bare TaC(100)", "r²SCAN+rVV10": 0.44, "RPBE": 0.47, "PBEsol": 0.56}, {"member": "bare TiC(100)", "r²SCAN+rVV10": 0.5, "RPBE": 0.47, "PBEsol": 0.47}, {"member": "bare TiN(100)", "r²SCAN+rVV10": 0.44, "RPBE": 0.47, "PBEsol": 0.64}, {"member": "bare TiN(111), ending in Ti", "note": "Its own record lists doubts.", "PBEsol": 0.17, "r²SCAN+rVV10": -0.03, "RPBE": 0.01}, {"member": "bare WC(0001), ending in W", "r²SCAN+rVV10": 0.08, "RPBE": 0.09, "PBEsol": 0.11}, {"member": "bare ZrN(100)", "r²SCAN+rVV10": 0.28, "RPBE": 0.33, "PBEsol": 0.51}, {"member": "bare cubic TaN(100), distorted", "note": "A reacted structure lies 0.5 eV lower in PBEsol. In r²SCAN+rVV10 its lone adatom is another, from a wider search. Its own record lists doubts.", "PBEsol": 0.46, "r²SCAN+rVV10": 0.38, "RPBE": 0.38}, {"member": "bare monoclinic HfO₂(-111)", "note": "Its own record lists doubts.", "PBEsol": 0.44, "rev-vdW-DF2": 0.37, "HSE06+D3(BJ)": 0.16}, {"member": "bare tetragonal W₂N(001), of the β-Mo₂N type", "note": "The surface reacts, and a lower structure may well have been missed.", "PBEsol": -0.04, "r²SCAN+rVV10": 0.0, "RPBE": -0.07}, {"member": "bare wurtzite ZnO(10-10)", "note": "Its own record lists doubts.", "r²SCAN+rVV10": 0.25, "rev-vdW-DF2": 0.17, "HSE06+D3(BJ)": 0.16}, {"member": "bare β-Mo₂N(001)", "note": "Its own record lists doubts.", "PBEsol": 0.04, "r²SCAN+rVV10": 0.16, "RPBE": 0.09}, {"member": "bare β-Si₃N₄(0001)", "r²SCAN+rVV10": -0.68, "PBEsol": -0.43, "rev-vdW-DF2": -0.55, "HSE06+D3(BJ)": -0.62}, {"member": "bare θ-TaN(0001), ending in Ta", "note": "In r²SCAN+rVV10 its lone adatom is another, from a wider search. Its own record lists doubts.", "RPBE": -0.07}, {"member": "graphene", "note": "Its own record lists doubts.", "r²SCAN+rVV10": 0.38, "PBEsol": 0.68, "rev-vdW-DF2": 0.64}, {"member": "hydroxylated monoclinic HfO₂(-111), with 2.3 terminal OH and 2.3 bridging OH per nm²", "note": "Its own record lists doubts.", "r²SCAN+rVV10": 0.51, "PBEsol": 0.56, "rev-vdW-DF2": 0.55, "HSE06+D3(BJ)": 0.51}, {"member": "monolayer 1T-HfS₂", "note": "Its own record lists doubts.", "HSE06+D3(BJ)": -0.17}, {"member": "monolayer 1T-PtSe₂", "note": "Its flat form's atoms differ in height by 1.4 Å, so that form isn't a level layer. A reacted structure lies 2.1 eV lower in r²SCAN+rVV10. In PBEsol its lone adatom is another, from a wider search. Its own record lists doubts.", "r²SCAN+rVV10": 0.47, "HSE06+D3(BJ)": 0.38}, {"member": "monolayer 1T-SnS₂", "note": "The surface reacts, and a lower structure may well have been missed.", "r²SCAN+rVV10": 0.08}, {"member": "monolayer MoSe₂", "note": "A reacted structure lies 2.3 eV lower in r²SCAN+rVV10. Its own record lists doubts.", "r²SCAN+rVV10": 0.31, "HSE06+D3(BJ)": 0.25}, {"member": "monolayer MoS₂", "note": "A reacted structure lies 2.2 eV lower in r²SCAN+rVV10. In PBEsol and rev-vdW-DF2 its lone adatom is another, from a wider search. Its own record lists doubts.", "r²SCAN+rVV10": 0.35, "HSE06+D3(BJ)": 0.16}, {"member": "monolayer MoTe₂", "note": "In r²SCAN+rVV10 the lone adatom has sunk into the surface, while 1 of the 2 atoms of the cluster that the energies use lies over 1.5 Å higher. So its bindings against lone adatoms include the cost of bringing those up, and don't say how atoms bind when they meet on top of the surface. Its flat form's atoms differ in height by 1.9 Å, so that form isn't a level layer. Its heaped form reaches 1.6 Å deeper than the flat one, into the surface or a hollow of it, and so isn't a mound on top. A reacted structure lies 2.4 eV lower in r²SCAN+rVV10. Its own record lists doubts.", "r²SCAN+rVV10": -0.73, "HSE06+D3(BJ)": -0.5}, {"member": "monolayer WSe₂", "note": "Its own record lists doubts.", "r²SCAN+rVV10": 0.44, "HSE06+D3(BJ)": 0.31}, {"member": "monolayer WS₂", "note": "A reacted structure lies 2.3 eV lower in r²SCAN+rVV10. In PBEsol and rev-vdW-DF2 its lone adatom is another, from a wider search. Its own record lists doubts.", "r²SCAN+rVV10": 0.42, "rev-vdW-DF2": 0.33}, {"member": "monolayer h-BN", "note": "Its own record lists doubts.", "PBEsol": 0.76, "rev-vdW-DF2": 0.37, "HSE06+D3(BJ)": -0.15}, {"member": "α-cristobalite SiO₂(101) with 2.4 OSiMe₃ and 2.4 OH per nm²", "note": "A reacted structure lies 1.5 eV lower in r²SCAN+rVV10. Its own record lists doubts.", "r²SCAN+rVV10": 0.32, "PBEsol": 0.42, "rev-vdW-DF2": 0.31, "HSE06+D3(BJ)": -0.12}, {"member": "α-cristobalite SiO₂(101) with 4.9 F per nm²", "note": "A reacted structure lies 0.8 eV lower in r²SCAN+rVV10. Its own record lists doubts.", "r²SCAN+rVV10": 0.54, "PBEsol": 0.86, "rev-vdW-DF2": 0.5, "HSE06+D3(BJ)": 0.03}, {"member": "α-cristobalite SiO₂(101) with 4.9 single silanols per nm²", "note": "Its own record lists doubts.", "r²SCAN+rVV10": 0.27, "PBEsol": 0.34, "rev-vdW-DF2": 0.27, "HSE06+D3(BJ)": -0.06}, {"member": "β-Si₃N₄(10-10) with 4.5 NH₂ and 4.5 NH per nm²", "note": "Its heaped form reaches 1.4 Å deeper than the flat one, into the surface or a hollow of it, and so isn't a mound on top. Its own record lists doubts.", "r²SCAN+rVV10": 0.34, "PBEsol": 0.51, "rev-vdW-DF2": 0.42, "HSE06+D3(BJ)": 0.23}, {"member": "θ-TaN(0001), with a full layer of NH in the places of the next N", "note": "A reacted structure lies 1.2 eV lower in PBEsol. Its own record lists doubts.", "PBEsol": -0.04}]}, {"quantity": "heaped less flat, for the whole cluster (positive if flat is lower), in eV", "methods_and_checks": ["Slab DFT in our DFT code, on the lowest flat and heaped clusters that a search with learned potentials and DFT found. Each semilocal method relaxed those, and any hybrid's or VASP's values are single points. A positive binding is a gain. One that breaks or much stretches a bond of the slab counts as reacted, and is used only where no other was found, or where most clusters react. A cluster is heaped if an atom sits on top of others, or stands over 1.2 Å above one and clearly further from the slab, so an upright one counts. Any other is called flat, and can be tilted, puckered or even three-dimensional. Either may be a saddle. This method missed our own marks against measurements. In r²SCAN+rVV10, dimers' binding on metals had a median error of 47% (0.09 eV; always guessing the measured median gives 34%), too strong in 6 of 14, with the right sign in 10 of 11 changes over 0.1 eV. Lone atoms' binding, nearly all on metals, had a median error of 26% (0.53 eV; always guessing the measured median gives 15%), too strong in 21 of 26, with the right sign in 48 of 62 changes over 0.1 eV. Whether the flat cluster of six is the lower gave the observed wetting in 50 of 59 pairs, and wrongly said 'wets' in 9 and 'does not wet' in 0, while guessing that metals alone are wetted gets 50. No nitride, silica or passivated face was among these. The search can miss a form's lowest cluster, and the slab, its mesh or a sheet's cell can be too small. A search of twice the effort from another seed, on 25 random pairs whose surface mostly stays intact, ended over 0.1 eV lower for 8 of 129 structures and as much higher for 1 (by at most 1.2 eV, or 11% of that one's binding against free atoms). It found 6 forms that the first hadn't, and missed 3. With a denser mesh (and a metal one layer thicker) or a wider sheet, the binding per atom of 12 clusters of four against free atoms moved by at most 0.09 eV (2%). Heaped less flat moved by at most 0.11 eV (10% of its mean size), but for one case whose new search missed the lowest heap, by 2.0 eV."], "members": [{"member": "Ag(111)", "r²SCAN+rVV10": 1.42, "RPBE": 0.91}, {"member": "Ru(0001), with a full layer of H in fcc hollows", "note": "A reacted structure lies 0.9 eV lower in r²SCAN+rVV10. Its own record lists doubts.", "r²SCAN+rVV10": 1.59, "RPBE": 1.14, "PBEsol": 1.89}, {"member": "Si(111), with one CH₃ on each top Si atom", "note": "Its flat form's atoms differ in height by 0.9 Å, so that form isn't a level layer. The cluster that the energies use lies wholly beneath the slab's top layer, so they say nothing of how the metal binds to this surface or wets it. A cluster on top may be only metastable, and bindings can't be compared between metals here. Its own record lists doubts.", "r²SCAN+rVV10": 1.42, "PBEsol": 1.52, "rev-vdW-DF2": 1.31, "HSE06+D3(BJ)": 1.51}, {"member": "TiN(111), with a full layer of F in the places of the next N", "note": "Its own record lists doubts.", "RPBE": 0.1, "PBEsol": -0.02}, {"member": "TiN(111), with a full layer of NH in the places of the next N", "note": "A reacted structure lies 1.4 eV lower in r²SCAN+rVV10. Its own record lists doubts.", "r²SCAN+rVV10": 1.31, "RPBE": 0.42}, {"member": "TiN(111), with a full layer of O in the places of the next N", "r²SCAN+rVV10": 1.36, "RPBE": 0.54, "PBEsol": 1.08}, {"member": "bare GaAs(110)", "note": "Its heaped form reaches 2.4 Å deeper than the flat one, into the surface or a hollow of it, and so isn't a mound on top. Its own record lists doubts.", "PBEsol": -0.45, "rev-vdW-DF2": -0.38, "HSE06+D3(BJ)": -0.11}, {"member": "bare GaN(10-10)", "note": "Its own record lists doubts.", "r²SCAN+rVV10": 1.77, "rev-vdW-DF2": 1.58, "HSE06+D3(BJ)": 1.51}, {"member": "bare Si(100), with buckled dimers (p(2×2))", "note": "Its heaped form reaches 2.7 Å deeper than the flat one, into the surface or a hollow of it, and so isn't a mound on top. In HSE06+D3(BJ) a structure is from another search. Its own record lists doubts.", "r²SCAN+rVV10": 0.8, "PBEsol": 0.54, "rev-vdW-DF2": 0.65, "HSE06+D3(BJ)": 1.02}, {"member": "graphene", "note": "Its own record lists doubts.", "r²SCAN+rVV10": 0.34, "PBEsol": -0.7, "rev-vdW-DF2": -0.42}, {"member": "hydroxylated monoclinic HfO₂(-111), with 2.3 terminal OH and 2.3 bridging OH per nm²", "note": "Its own record lists doubts.", "r²SCAN+rVV10": 2.1, "HSE06+D3(BJ)": 1.69}, {"member": "monolayer 1T-HfS₂", "note": "Its own record lists doubts.", "r²SCAN+rVV10": 0.7, "rev-vdW-DF2": 0.84, "HSE06+D3(BJ)": 0.58}, {"member": "monolayer 1T-PtSe₂", "note": "Its flat form's atoms differ in height by 1.4 Å, so that form isn't a level layer. A reacted structure lies 2.1 eV lower in r²SCAN+rVV10. In PBEsol its lone adatom is another, from a wider search. Its own record lists doubts.", "r²SCAN+rVV10": 1.76, "HSE06+D3(BJ)": 1.19}, {"member": "monolayer MoSe₂", "note": "A reacted structure lies 2.3 eV lower in r²SCAN+rVV10. Its own record lists doubts.", "r²SCAN+rVV10": 0.67, "PBEsol": 0.22, "rev-vdW-DF2": 0.16, "HSE06+D3(BJ)": 1.11}, {"member": "monolayer MoS₂", "note": "A reacted structure lies 2.2 eV lower in r²SCAN+rVV10. In PBEsol and rev-vdW-DF2 its lone adatom is another, from a wider search. Its own record lists doubts.", "r²SCAN+rVV10": 0.57, "PBEsol": 0.8, "HSE06+D3(BJ)": 0.74}, {"member": "monolayer MoTe₂", "note": "Its flat form's atoms differ in height by 1.9 Å, so that form isn't a level layer. Its heaped form reaches 1.6 Å deeper than the flat one, into the surface or a hollow of it, and so isn't a mound on top. A reacted structure lies 2.4 eV lower in r²SCAN+rVV10. Its own record lists doubts.", "r²SCAN+rVV10": 1.01, "HSE06+D3(BJ)": 1.83}, {"member": "monolayer WSe₂", "note": "Its own record lists doubts.", "r²SCAN+rVV10": 0.52, "PBEsol": 0.66, "rev-vdW-DF2": 0.41, "HSE06+D3(BJ)": 0.53}, {"member": "monolayer WS₂", "note": "A reacted structure lies 2.3 eV lower in r²SCAN+rVV10. In PBEsol and rev-vdW-DF2 its lone adatom is another, from a wider search. Its own record lists doubts.", "r²SCAN+rVV10": 0.58, "PBEsol": 0.67, "rev-vdW-DF2": 0.5, "HSE06+D3(BJ)": 0.5}, {"member": "monolayer h-BN", "note": "Its own record lists doubts.", "r²SCAN+rVV10": 0.68, "PBEsol": -0.26, "rev-vdW-DF2": -0.03, "HSE06+D3(BJ)": 1.22}, {"member": "α-cristobalite SiO₂(101) with 2.4 OSiMe₃ and 2.4 OH per nm²", "note": "A reacted structure lies 1.5 eV lower in r²SCAN+rVV10. Its own record lists doubts.", "r²SCAN+rVV10": -0.12, "PBEsol": -0.09, "rev-vdW-DF2": -0.03, "HSE06+D3(BJ)": -0.13}, {"member": "α-cristobalite SiO₂(101) with 4.9 single silanols per nm²", "note": "Its own record lists doubts.", "PBEsol": 0.2, "rev-vdW-DF2": 0.2, "HSE06+D3(BJ)": 0.42}, {"member": "β-Si₃N₄(10-10) with 4.5 NH₂ and 4.5 NH per nm²", "note": "Its heaped form reaches 1.4 Å deeper than the flat one, into the surface or a hollow of it, and so isn't a mound on top. Its own record lists doubts.", "r²SCAN+rVV10": 0.14, "rev-vdW-DF2": 0.33, "HSE06+D3(BJ)": 0.26}, {"member": "θ-TaN(0001), with a full layer of NH in the places of the next N", "note": "A reacted structure lies 1.2 eV lower in PBEsol. Its own record lists doubts.", "PBEsol": 1.13, "r²SCAN+rVV10": 0.79}]}]}